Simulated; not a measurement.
{"series": "The ideal strength of hcp crystals in shear on (0 0 0 1) along [1 -1 0 0]", "what_changes": "the crystal", "about": "These values are gathered from the members' own records, and the series may have further members that aren't given here. A pair of members is compared in the methods that have both. The methods disagree on it if two put it in opposite orders, each by more than any stated margin, and it's otherwise too close to tell if one is within that margin. Signs are counted likewise. A percentage is null where the mean size is within the margin. Agreement between methods doesn't show that they're right.", "quantities": [{"quantity": "the peak stress, in GPa", "methods_and_checks": ["The ideal strength is the first peak of the true stress against the engineering strain, along a path that keeps the cell's periodicity and the symmetry that the load leaves. It is an upper bound for a crystal with no defects, and real ones usually fail far below it. Each functional followed its own path in VASP 6.6.1 (a patched build). On the cases calculated so far, the main method missed its check against published measurements, most of them taken from abstracts or at second hand: a crystal's lowest limit in shear differed from the stress at an indenter's first pop-in by 38% (1.9 GPa) at the median of 22 crystals, and was the higher in 12, and the order was right in 83% of the pairs whose measurements differ by over 30%."], "members": [{"member": "hcp Be", "r2SCAN": 17.4, "PBEsol": 16.9, "RPBE": 16.4}, {"member": "hcp Ti", "note": "In r²SCAN this structure is unstable, or nearly so, even with no load: its lowest phonon is 0.85i THz at q = (0.667, -0.333, 0.5), and its stiffness's least eigenvalue 52 GPa. So the values are those of a crystal that may distort only as far as its cell and symmetry allow. Ti's strength depends on the smearing. In a test of one shear in PBEsol, raising that from 0.2 to 0.35 eV lowered the peak by 8%. Real hcp Ti is stable, but its calculated phonon at H is slightly imaginary. ", "r2SCAN": 6.43, "PBEsol": 5.23, "RPBE": 5.45}, {"member": "hcp Co", "note": "r²SCAN wrongly puts hcp Co 33 meV an atom above fcc, and in it the basal planes gain about 4 meV an atom by pairing up, even with no load. Where the load's symmetry allows, its path falls into that form, so an early peak of its own is probably the functional's fault.", "PBEsol": 7.86, "r2SCAN": 3.77, "RPBE": 5.45}, {"member": "hcp Zr", "r2SCAN": 3.84, "PBEsol": 2.55, "RPBE": 3.23}, {"member": "hcp Ru", "r2SCAN": 17.8, "PBEsol": 18.5, "RPBE": 15.8}, {"member": "hcp Hf", "r2SCAN": 6.56, "PBEsol": 5.45, "RPBE": 5.55}, {"member": "hcp Re", "note": "In r²SCAN this structure is unstable, or nearly so, even with no load: its lowest phonon is 0.86i THz at q = (0.667, -0.333, 0.5), and its stiffness's least eigenvalue 165 GPa. So the values are those of a crystal that may distort only as far as its cell and symmetry allow. The real crystal is stable. ", "r2SCAN": 10.5, "PBEsol": 11.7, "RPBE": 10.1}, {"member": "hcp Os", "r2SCAN": 24.9, "PBEsol": 24.9, "RPBE": 22.2}], "agreement": {"margin": 0.2, "all methods": {"on_each_member's_sign": {"agree": 8, "disagree": 0}, "on_each_pair's_order": {"agree": 23, "disagree": 3, "too_close_to_tell": 2}}, "PBEsol against r2SCAN": {"on_each_member's_sign": {"agree": 8, "disagree": 0}, "on_each_pair's_order": {"agree": 24, "disagree": 2, "too_close_to_tell": 2}, "mean_difference": 0.236, "mean_absolute_difference_as_percent_of_the_mean_size": 11.1, "mean_absolute_difference_in_changes_between_members_as_percent_of_their_mean_size": 21.8}, "RPBE against r2SCAN": {"on_each_member's_sign": {"agree": 8, "disagree": 0}, "on_each_pair's_order": {"agree": 23, "disagree": 1, "too_close_to_tell": 4}, "mean_difference": -0.877, "mean_absolute_difference_as_percent_of_the_mean_size": 11.4, "mean_absolute_difference_in_changes_between_members_as_percent_of_their_mean_size": 15.7}}}, {"quantity": "the strain at the peak, in per cent", "methods_and_checks": ["The ideal strength is the first peak of the true stress against the engineering strain, along a path that keeps the cell's periodicity and the symmetry that the load leaves. It is an upper bound for a crystal with no defects, and real ones usually fail far below it. Each functional followed its own path in VASP 6.6.1 (a patched build). On the cases calculated so far, the main method missed its check against published measurements, most of them taken from abstracts or at second hand: a crystal's lowest limit in shear differed from the stress at an indenter's first pop-in by 38% (1.9 GPa) at the median of 22 crystals, and was the higher in 12, and the order was right in 83% of the pairs whose measurements differ by over 30%."], "members": [{"member": "hcp Be", "r2SCAN": 14.0, "PBEsol": 14.0, "RPBE": 14.0}, {"member": "hcp Ti", "note": "In r²SCAN this structure is unstable, or nearly so, even with no load: its lowest phonon is 0.85i THz at q = (0.667, -0.333, 0.5), and its stiffness's least eigenvalue 52 GPa. So the values are those of a crystal that may distort only as far as its cell and symmetry allow. Ti's strength depends on the smearing. In a test of one shear in PBEsol, raising that from 0.2 to 0.35 eV lowered the peak by 8%. Real hcp Ti is stable, but its calculated phonon at H is slightly imaginary. ", "r2SCAN": 19.2, "PBEsol": 17.5, "RPBE": 17.5}, {"member": "hcp Co", "note": "r²SCAN wrongly puts hcp Co 33 meV an atom above fcc, and in it the basal planes gain about 4 meV an atom by pairing up, even with no load. Where the load's symmetry allows, its path falls into that form, so an early peak of its own is probably the functional's fault.", "PBEsol": 9.4, "r2SCAN": 8.8, "RPBE": 8.8}, {"member": "hcp Zr", "r2SCAN": 17.5, "PBEsol": 16.1, "RPBE": 15.8}, {"member": "hcp Ru", "r2SCAN": 12.2, "PBEsol": 12.2, "RPBE": 12.2}, {"member": "hcp Hf", "r2SCAN": 15.4, "PBEsol": 15.8, "RPBE": 14.8}, {"member": "hcp Re", "note": "In r²SCAN this structure is unstable, or nearly so, even with no load: its lowest phonon is 0.86i THz at q = (0.667, -0.333, 0.5), and its stiffness's least eigenvalue 165 GPa. So the values are those of a crystal that may distort only as far as its cell and symmetry allow. The real crystal is stable. ", "r2SCAN": 8.4, "PBEsol": 8.3, "RPBE": 8.3}, {"member": "hcp Os", "r2SCAN": 12.2, "PBEsol": 12.2, "RPBE": 12.6}], "agreement": {"margin": 2.0, "all methods": {"on_each_member's_sign": {"agree": 8, "disagree": 0}, "on_each_pair's_order": {"agree": 19, "disagree": 0, "too_close_to_tell": 9}}, "PBEsol against r2SCAN": {"on_each_member's_sign": {"agree": 8, "disagree": 0}, "on_each_pair's_order": {"agree": 20, "disagree": 0, "too_close_to_tell": 8}, "mean_difference": -0.275, "mean_absolute_difference_as_percent_of_the_mean_size": 3.9, "mean_absolute_difference_in_changes_between_members_as_percent_of_their_mean_size": 19.5}, "RPBE against r2SCAN": {"on_each_member's_sign": {"agree": 8, "disagree": 0}, "on_each_pair's_order": {"agree": 20, "disagree": 0, "too_close_to_tell": 8}, "mean_difference": -0.462, "mean_absolute_difference_as_percent_of_the_mean_size": 4.2, "mean_absolute_difference_in_changes_between_members_as_percent_of_their_mean_size": 19.2}}}]}